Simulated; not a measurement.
{"formula": "TcRh6Sn", "space_group": "P4/mmm", "property": "Bader charges", "method": {"name": "r²SCAN, with Bader's analysis of the density", "program": "our DFT code", "known_error": "In our tests on over 100 crystals, our DFT code's and VASP's mean charges of an element differed by 0.01 e in the median, and by about 0.3 e at most, in perchlorates, where our DFT code's match a calculation with all the electrons."}, "notes": ["Sites are numbered by element in the order of the structure's list, and are given only where an element's atoms differ by 0.05 e or more.", "A Bader charge is not an oxidation state: in a salt it's usually smaller, and in an alloy it also counts how the atoms share the space.", "Our own script averages the atoms' charges, and gives any maximum of the density on a bond between two like atoms of a non-metal or metalloid to those atoms.", "Electrons between the atoms, as in an electride, count as an atom's unless the density has a maximum there.", "The values leave out spin–orbit coupling."], "values": {"mean_charges_e": {"Tc": 0.61, "Rh": -0.24, "Sn": 0.86}, "charges_of_unlike_sites_e": {"Rh1": -0.14, "Rh2": -0.38, "Rh3": -0.24}, "mean_basin_volumes_Å3": {"Tc": 13.0, "Rh": 14.7, "Sn": 14.3}}, "structure": {"cell": {"a": 3.852, "c": 7.775}, "sites": [["Tc", "1a", 0, 0, 0], ["Rh", "1c", 0.5, 0.5, 0], ["Rh", "1d", 0.5, 0.5, 0.5], ["Rh", "4i", 0, 0.5, 0.2357], ["Sn", "1b", 0, 0, 0.5]], "relaxed_in": "r²SCAN", "starting_structure": "a guess, made by putting other elements into another crystal's structure, and relaxing or resizing it with learned potentials"}, "ground_state": {"method": "r²SCAN", "program": "our DFT code", "energy_above_hull_meV_per_atom": 0, "magnetic_order": "none"}, "run_times": {"this_property": ["Our DFT code, r²SCAN single point with Bader charges (8 atoms, 784 k-points): 32 s on 4 vCPUs (Intel Xeon)."]}}